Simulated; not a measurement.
{"formula": "CsAuSiSe3", "space_group": "C2/m", "property": "Bader charges", "method": {"name": "r²SCAN+rVV10, with Bader's analysis of the density", "program": "our DFT code", "known_error": "In our tests on over 100 crystals, our DFT code's and VASP's mean charges of an element differed by 0.01 e in the median, and by about 0.3 e at most, in perchlorates, where our DFT code's match a calculation with all the electrons."}, "notes": ["Sites are numbered by element in the order of the structure's list, and are given only where an element's atoms differ by 0.05 e or more.", "A Bader charge is not an oxidation state: in a salt it's usually smaller, and in an alloy it also counts how the atoms share the space.", "Our own script averages the atoms' charges, and gives any maximum of the density on a bond between two like atoms of a non-metal or metalloid to those atoms.", "The values leave out spin–orbit coupling.", "The remaining notes are on the crystal's structure and ground state.", "The gap in r²SCAN+rVV10 is typically 20 to 30% too narrow, by our tests."], "structure": {"cell": {"a": 13.386, "b": 7.52, "c": 7.963, "beta": 110.69}, "sites": [["Cs", "4i", 0.149, 0, 0.7533], ["Au", "4g", 0, 0.2506, 0], ["Si", "4i", 0.4318, 0, 0.616], ["Se", "4i", 0.3846, 0, 0.3054], ["Se", "8j", 0.1261, 0.2427, 0.3049]], "relaxed_in": "r²SCAN+rVV10", "starting_structure": "a guess, made by putting other elements into another crystal's structure, and relaxing or resizing it with learned potentials"}, "values": {"mean_charges_e": {"Cs": 0.83, "Au": -0.09, "Si": 2.22, "Se": -0.98}, "charges_of_unlike_sites_e": {"Se1": -1.19, "Se2": -0.88}, "mean_basin_volumes_Å3": {"Cs": 39.7, "Au": 31.8, "Si": 8.3, "Se": 35.5}}, "ground_state": {"method": "r²SCAN+rVV10", "program": "our DFT code", "energy_above_hull_meV_per_atom": 8, "magnetic_order": "none"}, "run_times": {"this_property": ["Our DFT code, r²SCAN+rVV10 single point with Bader charges (12 atoms, 100 k-points): 15 s on 16 vCPUs (Intel Xeon)."]}}